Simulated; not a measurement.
{"material": "C2 Ni₅Ge₃(001) on F-43m BP(111)B", "family": "metals on semiconductors and insulators", "design": {"substrate": "BP", "film": "Ni5Ge3", "fit": 1}, "method": "One abrupt interface between two stoichiometric slabs in vacuum, at 0 K, with the film strained to the substrate. Indices are on the axes of each space group's standard setting. Each crystal was relaxed beforehand in r²SCAN+rVV10 in VASP. The learned potential PET-MAD ranked its faces and endings, and with D3 chose the arrangement, and but for magnetic metals and some other magnets set the film's thinning and inner displacements and each slab's far face, which DFT holds as they are. r²SCAN+rVV10 in our DFT code (PAW, 480 eV, dipole correction) relaxed up to 6 Å on each side of the interface, and the same atoms of each slab alone, for up to three pairs of endings. The values are those of the pair with the highest work of separation less the cost of its two cuts, which is the potential's less what the bare slabs gain in DFT. Band edges are those of the unstrained bulk crystals in HSE06, plus any spin–orbit shift from r²SCAN in VASP, lined up by the atoms' potentials in each slab's middle, and followed to the interface along any field there.", "check_against_measurements": {"summary": "The barriers were compared with published measurements on 249 pairs, whatever face was measured and with a pair's two barriers related by its measured gap, and were 0.45 eV off for electrons and 0.53 for holes (root mean square), with the largest misses on wide gaps. Their differences between two substrates under one metal beat predicting none, though for electrons only narrowly without the gaps of over 5 eV, but those between two metals on one substrate didn't: they were 0.44 eV off against 0.38, though 70% of those measured at 0.2 eV or more had the right sign. The works were compared with those of 62 pairs, mostly from liquid drops on ceramics or glass and then raised by 28% (the median by which the solid metals' calculated surface energies exceed their liquids' measured surface tensions), and were 0.76 J/m² too high on average, most of all on nitrides, SiC and diamond, and their differences were worse than predicting none (1.04 against 0.54 J/m²). The dipole is unchecked. Where two metals' barriers were calculated to differ by 0.65 eV or more, the measured difference was typically a third of that, so a ranking of metals is the calculation's, and may not hold in real contacts. The 25 electron barriers that were calculated at 0.6 eV or less, with 1.5 eV or more for holes, were 0.5 eV too low on average. About a fifth of the library was added after this comparison: most of its magnets, ordered alloys and semimetals, every crystal of over 24 atoms, and those with Pr, Nd or a noble gas. Eleven electron barriers with those metals, seven of them Cr's, were then 0.77 eV off, or 0.43 without Cr on BN, which was 2.2 eV too low. Three more were stopped unfinished.", "properties": {"electron barrier": {"bar": "missed, with an error in a change of substrate of 0.63 eV, against a bar of 0.40 and 1.31 for predicting no change", "least_change_taken_as_resolved": "0.65 eV"}, "hole barrier": {"bar": "missed, with an error in a change of substrate of 0.80 eV, against a bar of 0.40 and 1.71 for predicting no change", "least_change_taken_as_resolved": "0.8 eV"}}, "failed": {"a barrier's change between two metals on one substrate": "an error of 0.44 eV, against a bar of 0.40 and 0.38 for predicting no change", "work of separation": "an error in a change of 1.04 J/m², against a bar of 0.45 and 0.54 for predicting no change"}}, "known_limit": "Against measurements of liquid metals on crystals with a gap, this method's works of separation did worse than predicting no change. They are those of ideal, clean faces, and can be many times the measured ones, above all on diamond, SiC and nitrides. Our DFT code often warns that a k-mesh, which is shifted off Γ, lacks the crystal's symmetry. For 107 bulk crystals with that warning, the HSE06 gaps were within 0.1 eV of VASP's. Its effect on the slabs is untested.", "warnings": ["Nothing tests how far the two crystals would react in time, or whether this interface could be grown. Other faces, endings or oxygen contents can give very different values."], "caution": "Some of these results are doubtful; see the notes after them.", "substrate": {"formula": "BP", "space_group": "F-43m", "lattice_lengths_A": [4.527, 4.527, 4.527], "face": "(111)B", "cells_in_the_ending": 4, "outer_planes_before_relaxing": "B, P₄ at 2.0 Å, B₄ at 2.6 Å", "on_the_relaxed_bare_face": "each element's outermost atom lies at a depth of 0.0 Å for B and 0.6 Å for P", "hse06_gap_eV": 1.95, "r2scan_rvv10_gap_without_spin_orbit_coupling_eV": 1.38, "spin_orbit_coupling_included": false, "bare_ionisation_energy_eV": 5.72, "bare_electron_affinity_eV": 3.77}, "film": {"formula": "Ni5Ge3", "space_group": "C2", "lattice_lengths_A": [10.693, 6.659, 6.286], "face": "(001)", "cells_in_the_ending": 1, "outer_planes_before_relaxing": "Ni, NiGe at 0.4 Å, NiGe at 0.9 Å, Ni at 1.3 Å", "on_the_relaxed_bare_face": "each element's outermost atom lies at a depth of 0.0 Å for Ni and 0.3 Å for Ge", "note": "The lattice lengths are the unstrained crystal's, and the bare levels the strained film's.", "bare_work_function_eV": 4.73}, "fit": "1 cell of Ni₅Ge₃(001) on 4 of BP(111)B, with [110] along [10-1], in 35.5 Å² and 120 atoms; the film is strained by +3.7% and −3.9% in the plane and +0.5% along its normal", "values": {"electron_barrier_eV": 1.51, "hole_barrier_eV": 0.44, "work_of_separation_J_per_m2": 3.21, "shortest_distance_across_A": 1.94, "interface_dipole_eV": -0.56}, "standard_errors": {"work_of_separation_J_per_m2": 0.01, "electron_barrier_eV": 0.07, "hole_barrier_eV": 0.07, "interface_dipole_eV": 0.07}, "definitions": {"electron_barrier_eV": "The substrate's conduction edge less the Fermi level.", "hole_barrier_eV": "The Fermi level less the substrate's valence edge.", "work_of_separation_J_per_m2": "The energy to part the interface into two relaxed slabs, with the film still strained.", "shortest_distance_across_A": "The shortest distance between an atom of the substrate and one of the film.", "interface_dipole_eV": "How far joining raises the film's levels against the substrate's, from where a common vacuum level puts them.", "standard_errors": "Rough allowances for tied endings, a field in a slab, charge in r²SCAN's bands or a semimetal's gap on the k-mesh. They aren't statistical, and leave out the method's own error."}, "search": ["the learned potential PET-MAD, with D3's dispersion, relaxed 96 placings of 6 pairs of endings, and has a work of separation of 3.30 J/m² for this one", "BP(111)B is made neutral by a partly filled outer plane, and ends, before relaxing and in 4 cells of its face, in B, P₄ at 2.0 Å, B₄ at 2.6 Å", "Ni₅Ge₃ ends, before relaxing and in one cell of its face, in Ni, NiGe at 0.4 Å, NiGe at 0.9 Å, Ni at 1.3 Å", "Ni₅Ge₃ is chiral, and the search may have laid it in either hand"], "other_endings": ["in the same DFT with Ni₅Ge₃ ending in Ni, NiGe at 0.4 Å, NiGe at 0.9 Å, Ni at 1.2 Å, which ranks 0.01 J/m² behind: electron barrier 1.51 eV, hole barrier 0.44 eV, dipole −0.55 eV and work of separation 3.20 J/m², with a bare work function of 4.73 eV for Ni₅Ge₃ and Ni–B nearest across (its joined cell's furthest atom, of Ni, moved 0.47 Å; less sure, for a field in a slab, states deep in a bare slab's gap and a rearranged bare slab)", "in the same DFT with Ni₅Ge₃ ending in Ge, Ni at 0.5 Å, NiGe at 1.0 Å, NiGe at 1.5 Å, which ranks 0.57 J/m² behind: electron barrier 1.25 eV, hole barrier 0.70 eV, dipole −0.10 eV and work of separation 2.64 J/m², with a bare work function of 4.92 eV for Ni₅Ge₃ and Ni–B nearest across (its joined cell's furthest atom, of Ge, moved 0.87 Å; less sure, for a field in a slab, states deep in a bare slab's gap and a rearranged bare slab)", "another pair of endings ties with the first, in this ranking or in the potential's alone, so its values could have come first"], "bonding": "shortest distance across 1.94 Å (Ni–B, the film's atom first); contacts within 1.17 times their covalent radii and 0.7 Å of both atoms' shortest: Ni–B 11.3 per nm² at 1.94–2.18 Å, Ni–P 8.5 per nm² at 2.24–2.52 Å, Ge–P 2.8 per nm² at 2.40 Å", "structure": {"cell_A": [[6.402, 0.0, 0.0], [-3.201, 5.544, 0.0], [0.0, 0.0, 51.84]], "symbols": "B B B P P P P B B B B P P P P B B B B P P P P B B B B P P P P B B B B P P P P B B B B P P P P B B B B P P P P B B B B P P P P B B B B P P P P B Ge Ni Ni Ge Ni Ge Ni Ni Ge Ni Ni Ge Ni Ge Ni Ni Ge Ni Ni Ge Ni Ge Ni Ni Ge Ni Ni Ge Ni Ge Ni Ni Ge Ni Ni Ge Ni Ge Ni Ni Ge Ni Ni Ge Ni Ge Ni Ni", "substrate_atoms": 72, "positions_from_the_learned_potential_A": [[-1.55, 2.75, 6.69], [0.0, 0.06, 6.69], [1.55, 2.75, 6.69], [1.67, 0.9, 6.87], [-0.0, 3.78, 6.87], [4.74, 0.89, 6.87], [3.2, 3.7, 6.92], [0.0, 3.71, 8.91], [1.61, 0.92, 8.91], [3.2, 3.7, 8.97], [4.8, 0.92, 8.91], [3.2, 1.84, 9.57], [1.6, 4.63, 9.57], [0.0, 1.85, 9.56], [-1.59, 4.62, 9.57], [1.6, 4.62, 11.53], [3.2, 1.85, 11.53], [-1.6, 4.62, 11.53], [0.0, 1.85, 11.53], [-1.6, 2.77, 12.18], [-0.0, 0.0, 12.18], [1.6, 2.77, 12.18], [3.2, 0.0, 12.18], [0.0, 0.0, 14.14], [4.8, 2.77, 14.14], [3.2, 0.0, 14.14], [1.6, 2.77, 14.14], [0.0, 3.7, 14.8], [1.6, 0.92, 14.8], [3.2, 3.7, 14.8], [4.8, 0.92, 14.8], [1.6, 0.92, 16.76], [-0.0, 3.7, 16.76], [4.8, 0.92, 16.76], [3.2, 3.7, 16.76], [1.6, 4.62, 17.41], [3.2, 1.85, 17.41], [-1.6, 4.62, 17.41], [0.0, 1.85, 17.41], [3.2, 1.85, 19.37], [1.6, 4.62, 19.37], [-0.0, 1.85, 19.37], [-1.6, 4.62, 19.37], [0.0, 0.0, 20.02], [4.8, 2.77, 20.02], [3.2, 0.0, 20.02], [1.6, 2.77, 20.02], [-1.6, 2.77, 21.98], [-0.0, 0.0, 21.98], [1.6, 2.77, 21.98], [3.2, 0.0, 21.98], [1.6, 0.92, 22.64], [-0.0, 3.7, 22.64], [4.8, 0.92, 22.64], [3.2, 3.7, 22.64], [0.01, 3.7, 24.59], [1.59, 0.92, 24.59], [3.2, 3.69, 24.61], [4.79, 0.92, 24.6], [3.18, 1.83, 25.26], [1.6, 4.63, 25.26], [-0.01, 1.85, 25.24], [-1.6, 4.62, 25.23], [1.63, 4.65, 27.23], [3.18, 1.8, 27.24], [-1.6, 4.62, 27.16], [-0.02, 1.84, 27.19], [4.77, 2.77, 27.81], [0.05, 0.01, 27.89], [1.57, 2.78, 27.83], [-0.01, 5.48, 27.97], [1.34, 2.92, 29.71], [-0.19, 3.19, 45.15], [4.32, 1.89, 44.64], [-2.16, 4.42, 44.22], [2.4, 0.7, 44.22], [2.08, 3.03, 44.17], [2.04, 5.33, 44.31], [0.21, 1.46, 43.53], [0.21, 4.28, 43.05], [4.57, 2.85, 42.57], [1.63, 0.18, 41.94], [2.63, 4.49, 42.04], [1.39, 2.53, 41.67], [-0.56, 1.28, 41.11], [3.82, 0.06, 41.08], [-0.64, 3.7, 40.74], [3.5, 2.41, 40.51], [-2.66, 4.99, 39.93], [1.59, 3.59, 39.37], [4.71, 0.58, 39.03], [-0.45, 2.47, 38.8], [-0.54, 4.83, 38.59], [2.59, 1.66, 38.35], [3.82, 3.55, 38.08], [0.56, 0.55, 37.79], [1.6, 4.66, 37.21], [4.98, 1.7, 36.65], [2.74, 0.47, 36.35], [-1.49, 4.0, 36.07], [2.83, 2.9, 35.84], [0.75, 1.79, 35.64], [2.93, 5.33, 35.4], [0.68, 4.11, 35.07], [4.06, 1.07, 34.5], [-1.31, 5.39, 34.04], [1.69, 2.37, 33.5], [3.13, 4.11, 33.44], [-0.29, 0.91, 33.12], [-0.52, 3.32, 33.17], [0.86, 5.07, 32.65], [4.03, 2.14, 32.32], [2.02, 0.74, 31.85], [2.42, 3.72, 31.12], [0.15, 2.41, 31.14], [5.13, 0.54, 30.78], [0.17, 4.7, 30.11], [-1.81, 3.39, 30.12], [2.96, 1.6, 29.84], [0.81, 0.15, 29.98]], "relaxed_positions_A": [[-1.55, 2.75, 6.69], [0.0, 0.06, 6.69], [1.55, 2.75, 6.69], [1.67, 0.9, 6.87], [-0.0, 3.78, 6.87], [4.74, 0.89, 6.87], [3.2, 3.7, 6.92], [0.0, 3.71, 8.91], [1.61, 0.92, 8.91], [3.2, 3.7, 8.97], [4.8, 0.92, 8.91], [3.2, 1.84, 9.57], [1.6, 4.63, 9.57], [0.0, 1.85, 9.56], [-1.59, 4.62, 9.57], [1.6, 4.62, 11.53], [3.2, 1.85, 11.53], [-1.6, 4.62, 11.53], [0.0, 1.85, 11.53], [-1.6, 2.77, 12.18], [0.0, 0.0, 12.18], [1.6, 2.77, 12.18], [3.2, 0.0, 12.18], [0.0, 0.0, 14.14], [4.8, 2.77, 14.14], [3.2, 0.0, 14.14], [1.6, 2.77, 14.14], [0.0, 3.7, 14.8], [1.6, 0.92, 14.8], [3.2, 3.7, 14.8], [4.8, 0.92, 14.8], [1.6, 0.92, 16.76], [0.0, 3.7, 16.76], [4.8, 0.92, 16.76], [3.2, 3.7, 16.76], [1.6, 4.62, 17.41], [3.2, 1.85, 17.41], [-1.6, 4.62, 17.41], [0.0, 1.85, 17.41], [3.2, 1.85, 19.37], [1.6, 4.62, 19.37], [0.0, 1.85, 19.37], [-1.6, 4.62, 19.37], [0.0, 0.0, 20.02], [4.8, 2.77, 20.02], [3.2, 0.0, 20.02], [1.6, 2.77, 20.02], [-1.6, 2.77, 21.98], [0.0, 0.0, 21.98], [1.6, 2.77, 21.98], [3.2, 0.0, 21.98], [1.6, 0.92, 22.64], [0.0, 3.7, 22.64], [4.8, 0.92, 22.64], [3.2, 3.7, 22.64], [0.01, 3.71, 24.6], [1.59, 0.93, 24.59], [3.2, 3.7, 24.61], [4.79, 0.94, 24.6], [3.19, 1.84, 25.26], [1.61, 4.65, 25.27], [-0.01, 1.86, 25.25], [-1.59, 4.63, 25.23], [1.62, 4.67, 27.25], [3.17, 1.83, 27.24], [-1.59, 4.64, 27.18], [-0.02, 1.86, 27.21], [4.76, 2.8, 27.81], [0.05, 0.03, 27.9], [1.57, 2.81, 27.82], [-0.01, 5.51, 27.98], [1.38, 2.84, 29.72], [-0.16, 3.14, 45.2], [4.35, 1.83, 44.69], [-2.13, 4.36, 44.28], [2.43, 0.64, 44.28], [2.11, 2.97, 44.22], [2.07, 5.27, 44.36], [0.24, 1.41, 43.58], [0.24, 4.22, 43.1], [4.6, 2.8, 42.62], [1.67, 0.12, 41.99], [2.66, 4.43, 42.09], [1.43, 2.47, 41.72], [-0.53, 1.22, 41.16], [3.85, 0.01, 41.13], [-0.61, 3.65, 40.8], [3.54, 2.35, 40.56], [-2.63, 4.94, 39.98], [1.62, 3.53, 39.42], [4.74, 0.52, 39.08], [-0.42, 2.41, 38.85], [-0.5, 4.78, 38.64], [2.62, 1.6, 38.41], [3.85, 3.49, 38.13], [0.59, 0.5, 37.84], [1.63, 4.6, 37.26], [5.02, 1.65, 36.7], [2.77, 0.41, 36.41], [-1.45, 3.95, 36.12], [2.86, 2.84, 35.89], [0.78, 1.74, 35.69], [2.96, 5.27, 35.45], [0.71, 4.05, 35.12], [4.09, 1.01, 34.55], [-1.29, 5.3, 34.1], [1.72, 2.28, 33.59], [3.11, 4.07, 33.47], [-0.26, 0.84, 33.14], [-0.47, 3.26, 33.18], [0.87, 5.04, 32.68], [4.03, 2.1, 32.39], [1.99, 0.67, 31.92], [2.4, 3.66, 31.16], [0.18, 2.33, 31.15], [5.13, 0.48, 30.78], [0.18, 4.61, 30.16], [-1.82, 3.32, 30.14], [2.98, 1.48, 29.99], [0.82, 0.1, 30.01]], "largest_force_eV_per_A": 0.019}, "notes_on_the_results": {"warnings": ["The slab of BP carries a field, by which its levels are put 0.49 eV higher at the interface than in its middle. The values are less sure for that.", "Alone, the slab of BP has states deep in its gap, as a face that isn't fully reconstructed does. Its bare levels, the dipole and the work may therefore be far from a real surface's, and so may the line-up where the crystals hardly bond.", "Alone, the slab of BP has rearranged, moving an atom of B by 2.2 Å. Its bare levels are that slab's, and the work is measured against it."]}, "run_times": ["structure search with the learned potential PET-MAD and D3 (120 atoms): 469 s on 16 vCPUs (AMD EPYC).", "r²SCAN+rVV10 potentials and edges of a bulk crystal in our DFT code (2 atoms): 6 s on 16 vCPUs (Intel Xeon).", "HSE06 band edges of a bulk crystal in our DFT code (2 atoms): 7 s on 16 vCPUs (Intel Xeon).", "r²SCAN+rVV10 relaxation of a slab in our DFT code, 7 runs (48 to 120 atoms): 52 to 600 s each on 16 vCPUs (AMD EPYC).", "r²SCAN+rVV10 single point of a slab in our DFT code, 7 runs (48 to 120 atoms): 40 to 325 s each on 16 vCPUs (AMD EPYC, Intel Xeon)."]}